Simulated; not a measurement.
{"material": "Pa-3 PdAs₂(100) on R-3m CuCrO₂(1-102)", "family": "metals on semiconductors and insulators", "design": {"substrate": "CuCrO2", "film": "PdAs2", "fit": 1}, "method": "One abrupt interface between two stoichiometric slabs in vacuum, at 0 K, with the film strained to the substrate. Indices are on the axes of each space group's standard setting. Each crystal was relaxed beforehand in r²SCAN+rVV10 in VASP. The learned potential PET-MAD ranked its faces and endings, and with D3 chose the arrangement, and but for magnetic metals and some other magnets set the film's thinning and inner displacements and each slab's far face, which DFT holds as they are. r²SCAN+rVV10 in our DFT code (PAW, 480 eV, dipole correction) relaxed up to 6 Å on each side of the interface, and the same atoms of each slab alone, for up to three pairs of endings. The values are those of the pair with the highest work of separation less the cost of its two cuts, which is the potential's less what the bare slabs gain in DFT. Band edges are those of the unstrained bulk crystals in HSE06, plus any spin–orbit shift from r²SCAN in VASP, lined up by the atoms' potentials in each slab's middle, and followed to the interface along any field there.", "check_against_measurements": {"summary": "The barriers were compared with published measurements on 249 pairs, whatever face was measured and with a pair's two barriers related by its measured gap, and were 0.45 eV off for electrons and 0.53 for holes (root mean square), with the largest misses on wide gaps. Their differences between two substrates under one metal beat predicting none, though for electrons only narrowly without the gaps of over 5 eV, but those between two metals on one substrate didn't: they were 0.44 eV off against 0.38, though 70% of those measured at 0.2 eV or more had the right sign. The works were compared with those of 62 pairs, mostly from liquid drops on ceramics or glass and then raised by 28% (the median by which the solid metals' calculated surface energies exceed their liquids' measured surface tensions), and were 0.76 J/m² too high on average, most of all on nitrides, SiC and diamond, and their differences were worse than predicting none (1.04 against 0.54 J/m²). The dipole is unchecked. Where two metals' barriers were calculated to differ by 0.65 eV or more, the measured difference was typically a third of that, so a ranking of metals is the calculation's, and may not hold in real contacts. The 25 electron barriers that were calculated at 0.6 eV or less, with 1.5 eV or more for holes, were 0.5 eV too low on average. About a fifth of the library was added after this comparison: most of its magnets, ordered alloys and semimetals, every crystal of over 24 atoms, and those with Pr, Nd or a noble gas. Eleven electron barriers with those metals, seven of them Cr's, were then 0.77 eV off, or 0.43 without Cr on BN, which was 2.2 eV too low. Three more were stopped unfinished.", "properties": {"electron barrier": {"bar": "missed, with an error in a change of substrate of 0.63 eV, against a bar of 0.40 and 1.31 for predicting no change", "least_change_taken_as_resolved": "0.65 eV"}, "hole barrier": {"bar": "missed, with an error in a change of substrate of 0.80 eV, against a bar of 0.40 and 1.71 for predicting no change", "least_change_taken_as_resolved": "0.8 eV"}}, "failed": {"a barrier's change between two metals on one substrate": "an error of 0.44 eV, against a bar of 0.40 and 0.38 for predicting no change", "work of separation": "an error in a change of 1.04 J/m², against a bar of 0.45 and 0.54 for predicting no change"}}, "known_limit": "Against measurements of liquid metals on crystals with a gap, this method's works of separation did worse than predicting no change. They are those of ideal, clean faces, and can be many times the measured ones, above all on diamond, SiC and nitrides.", "warnings": ["HSE06 can miss a magnet's gap by over 1 eV. It makes those of iron(III)'s and chromium(III)'s oxides too wide, and those of manganese(II)'s compounds too narrow.", "Nothing tests how far the two crystals would react in time, or whether this interface could be grown. Other faces, endings or oxygen contents can give very different values."], "substrate": {"formula": "CuCrO2", "space_group": "R-3m", "lattice_lengths_A": [2.933, 2.933, 17.195], "face": "(1-102)", "cells_in_the_ending": 1, "outer_planes_before_relaxing": "O, CuCr at 0.5 Å, O at 1.0 Å, O at 2.4 Å", "on_the_relaxed_bare_face": "each element's outermost atom lies at a depth of 0.0 Å for O, 0.5 Å for Cr and 0.5 Å for Cu", "space_group_note": "The group is that without the spins. The cell was relaxed in a magnetic order of lower symmetry.", "hse06_gap_eV": 3.26, "r2scan_rvv10_gap_without_spin_orbit_coupling_eV": 1.89, "spin_orbit_coupling_included": false, "bare_ionisation_energy_eV": 5.76, "bare_electron_affinity_eV": 2.5}, "film": {"formula": "PdAs2", "space_group": "Pa-3", "lattice_lengths_A": [6.01, 6.01, 6.01], "face": "(100)", "cells_in_the_ending": 1, "outer_planes_before_relaxing": "As₂, Pd₂ at 0.7 Å, As₂ at 1.4 Å", "on_the_relaxed_bare_face": "each element's outermost atom lies at a depth of 0.0 Å for As and 0.8 Å for Pd", "note": "The lattice lengths are the unstrained crystal's, and the bare levels the strained film's.", "bare_work_function_eV": 5.2}, "fit": "1 cell of PdAs₂(100) on 2 of CuCrO₂(1-102), with [001] along [11-20], in 35.4 Å² and 88 atoms; the film is strained by −0.8% and −1.2% in the plane and +0.8% along its normal", "values": {"electron_barrier_eV": 2.09, "hole_barrier_eV": 1.17, "work_of_separation_J_per_m2": 1.1, "shortest_distance_across_A": 2.53, "interface_dipole_eV": 0.6}, "standard_errors": {}, "definitions": {"electron_barrier_eV": "The substrate's conduction edge less the Fermi level.", "hole_barrier_eV": "The Fermi level less the substrate's valence edge.", "work_of_separation_J_per_m2": "The energy to part the interface into two relaxed slabs, with the film still strained.", "shortest_distance_across_A": "The shortest distance between an atom of the substrate and one of the film.", "interface_dipole_eV": "How far joining raises the film's levels against the substrate's, from where a common vacuum level puts them."}, "search": ["the learned potential PET-MAD, with D3's dispersion, relaxed 32 placings, and has a work of separation of 1.14 J/m² for this one", "CuCrO₂ ends, before relaxing and in one cell of its face, in O, CuCr at 0.5 Å, O at 1.0 Å, O at 2.4 Å", "PdAs₂ ends, before relaxing and in one cell of its face, in As₂, Pd₂ at 0.7 Å, As₂ at 1.4 Å", "the potential has no spin, and was given Ga in place of Cr"], "other_endings": [], "bonding": "shortest distance across 2.53 Å (As–Cr, the film's atom first); contacts within 1.17 times their covalent radii and 0.7 Å of both atoms' shortest: As–Cr 2.8 per nm² at 2.53 Å, As–Cu 5.6 per nm² at 2.62–2.75 Å, Pd–Cu 2.8 per nm² at 3.07 Å, Pd–Cr 2.8 per nm² at 3.24 Å", "magnetism": ["bulk CuCrO₂ is antiferromagnetic, with 2.8 µB on Cr, which came lowest from 4 collinear starts in VASP's r²SCAN before it was relaxed, though another nearly ties with it; longer and non-collinear orders weren't tried, and the real crystal's may differ", "in our DFT code's spheres, which differ from VASP's, its magnetic atoms nearest the interface have 2.3 µB on Cr, against 2.4 µB on Cr at the bare face; inside the slab they have 2.4 µB on Cr", "CuCrO₂'s cells are counted as magnetic ones, and its slab's moments needn't cancel", "CuCrO₂'s edges leave out spin–orbit coupling", "with spins started as in the bulk, the joined cell has −0.3 µB, and its parts 0.0"], "moments_of_the_structures_atoms_bohr_magnetons": [-0.0, 0.02, -2.32, -0.01, 0.01, 2.39, -0.01, 0.0, -0.0, 0.02, -2.4, -0.0, 0.0, 2.4, -0.02, 0.0, -0.0, 0.02, -2.4, -0.0, 0.0, 2.4, -0.02, 0.0, -0.0, 0.01, -2.39, -0.0, -0.0, 2.33, -0.08, 0.0, -0.0, 0.02, -2.32, -0.01, 0.01, 2.39, -0.01, 0.0, -0.0, 0.02, -2.4, -0.0, 0.0, 2.4, -0.02, 0.0, -0.0, 0.02, -2.4, -0.0, 0.0, 2.4, -0.02, 0.0, -0.0, 0.01, -2.39, -0.01, 0.0, 2.31, -0.06, 0.0, -0.0, -0.0, 0.0, 0.0, 0.0, 0.0, -0.0, 0.0, 0.0, 0.0, 0.0, 0.0, 0.0, 0.0, 0.0, -0.0, 0.01, 0.0, 0.0, -0.01, -0.0, 0.01, -0.02, -0.04], "structure": {"cell_A": [[5.938, 0.0, 0.0], [0.0, 5.962, 0.0], [0.0, 0.0, 44.8]], "symbols": "O Cu Cr O O Cr Cu O O Cu Cr O O Cr Cu O O Cu Cr O O Cr Cu O O Cu Cr O O Cr Cu O O Cu Cr O O Cr Cu O O Cu Cr O O Cr Cu O O Cu Cr O O Cr Cu O O Cu Cr O O Cr Cu O As As Pd Pd As As As As Pd Pd As As As As Pd Pd As As As As Pd Pd As As", "substrate_atoms": 64, "positions_from_the_learned_potential_A": [[0.0, 3.9, 7.23], [0.0, 5.67, 7.8], [1.49, 2.9, 7.82], [5.94, 1.53, 8.2], [1.49, 3.15, 9.74], [5.94, 1.93, 10.18], [1.49, 4.93, 10.23], [1.48, 0.74, 10.71], [0.0, 2.41, 12.12], [0.0, 4.18, 12.64], [1.48, 1.2, 12.64], [0.0, 5.95, 13.15], [1.48, 1.72, 14.56], [0.0, 0.5, 15.07], [1.48, 3.48, 15.07], [1.48, 5.25, 15.58], [0.0, 1.02, 16.99], [0.0, 2.79, 17.5], [1.48, 5.77, 17.5], [0.0, 4.55, 18.02], [1.48, 0.32, 19.42], [0.0, 5.07, 19.93], [1.48, 2.09, 19.93], [1.48, 3.87, 20.45], [5.94, 5.55, 21.86], [0.01, 1.37, 22.35], [1.48, 4.34, 22.4], [0.0, 3.13, 22.89], [1.53, 4.76, 24.32], [5.94, 3.48, 24.89], [1.62, 0.56, 24.93], [1.52, 2.36, 25.3], [2.97, 3.9, 7.23], [2.97, 5.67, 7.8], [4.46, 2.9, 7.82], [2.97, 1.53, 8.2], [4.45, 3.15, 9.74], [2.97, 1.93, 10.18], [4.46, 4.93, 10.23], [4.45, 0.74, 10.71], [2.97, 2.41, 12.12], [2.97, 4.18, 12.64], [4.45, 1.2, 12.64], [2.97, 5.95, 13.15], [4.45, 1.72, 14.56], [2.97, 0.5, 15.07], [4.45, 3.48, 15.07], [4.45, 5.25, 15.58], [2.97, 1.02, 16.99], [2.97, 2.79, 17.5], [4.45, 5.77, 17.5], [2.97, 4.55, 18.02], [4.45, 0.32, 19.42], [2.97, 5.07, 19.93], [4.45, 2.09, 19.93], [4.46, 3.87, 20.45], [2.97, 5.53, 21.85], [2.96, 1.34, 22.3], [4.46, 4.34, 22.4], [2.97, 3.1, 22.81], [4.41, 4.74, 24.32], [2.98, 3.4, 24.73], [4.35, 0.54, 24.96], [4.45, 2.34, 25.27], [2.96, 2.98, 37.57], [5.92, 1.51, 37.57], [2.17, 0.8, 36.77], [5.15, 3.7, 36.77], [1.52, 4.41, 36.26], [4.49, 0.09, 36.26], [4.42, 3.04, 34.53], [1.45, 1.45, 34.53], [5.1, 0.75, 33.84], [2.14, 3.74, 33.84], [5.8, 4.43, 33.14], [2.83, 0.06, 33.13], [2.83, 3.03, 31.53], [5.79, 1.45, 31.52], [2.13, 0.75, 30.8], [5.1, 3.73, 30.82], [1.45, 4.43, 30.14], [4.41, 0.06, 30.12], [4.47, 3.05, 28.46], [1.49, 1.44, 28.44], [5.13, 0.75, 27.86], [2.18, 3.75, 27.9], [5.91, 4.49, 27.19], [2.9, 5.96, 27.08]], "relaxed_positions_A": [[0.0, 3.9, 7.23], [0.0, 5.67, 7.8], [1.49, 2.9, 7.82], [5.94, 1.53, 8.2], [1.49, 3.15, 9.74], [5.94, 1.93, 10.18], [1.49, 4.93, 10.23], [1.48, 0.74, 10.71], [0.0, 2.41, 12.12], [0.0, 4.18, 12.64], [1.48, 1.2, 12.64], [0.0, 5.95, 13.15], [1.48, 1.72, 14.56], [0.0, 0.5, 15.07], [1.48, 3.48, 15.07], [1.48, 5.25, 15.58], [0.0, 1.02, 16.99], [0.0, 2.79, 17.5], [1.48, 5.77, 17.5], [0.0, 4.55, 18.02], [1.48, 0.32, 19.42], [0.0, 5.07, 19.93], [1.48, 2.09, 19.93], [1.49, 3.86, 20.44], [5.95, 5.55, 21.86], [0.01, 1.36, 22.35], [1.49, 4.34, 22.38], [0.01, 3.11, 22.86], [1.5, 4.8, 24.3], [5.95, 3.55, 24.82], [1.58, 0.61, 24.87], [1.53, 2.39, 25.26], [2.97, 3.9, 7.23], [2.97, 5.67, 7.8], [4.46, 2.9, 7.82], [2.97, 1.53, 8.2], [4.45, 3.15, 9.74], [2.97, 1.93, 10.18], [4.46, 4.93, 10.23], [4.45, 0.74, 10.71], [2.97, 2.41, 12.12], [2.97, 4.18, 12.64], [4.45, 1.2, 12.64], [2.97, 5.95, 13.15], [4.45, 1.72, 14.56], [2.97, 0.5, 15.07], [4.45, 3.48, 15.07], [4.45, 5.25, 15.58], [2.97, 1.02, 16.99], [2.97, 2.79, 17.5], [4.45, 5.77, 17.5], [2.97, 4.55, 18.02], [4.45, 0.32, 19.42], [2.97, 5.07, 19.93], [4.45, 2.09, 19.93], [4.45, 3.86, 20.44], [2.98, 5.55, 21.86], [2.98, 1.35, 22.37], [4.47, 4.34, 22.38], [2.98, 3.12, 22.86], [4.47, 4.8, 24.3], [2.99, 3.5, 24.76], [4.45, 0.61, 24.85], [4.46, 2.39, 25.23], [2.94, 2.98, 37.53], [5.9, 1.51, 37.54], [2.15, 0.79, 36.74], [5.13, 3.69, 36.74], [1.5, 4.4, 36.23], [4.47, 0.08, 36.23], [4.39, 3.04, 34.5], [1.42, 1.45, 34.5], [5.08, 0.75, 33.81], [2.11, 3.74, 33.81], [5.78, 4.43, 33.1], [2.81, 0.05, 33.1], [2.79, 3.03, 31.5], [5.76, 1.43, 31.49], [2.1, 0.75, 30.78], [5.07, 3.71, 30.79], [1.4, 4.4, 30.11], [4.37, 0.06, 30.09], [4.46, 3.03, 28.46], [1.49, 1.39, 28.42], [5.13, 0.73, 27.84], [2.18, 3.72, 27.89], [5.9, 4.46, 27.18], [2.91, 5.93, 27.03]], "largest_force_eV_per_A": 0.049}, "run_times": ["structure search with the learned potential PET-MAD and D3 (88 atoms): 129 s on 16 vCPUs (Intel Xeon).", "r²SCAN+rVV10 potentials and edges of a bulk crystal in our DFT code (8 atoms): 12 s on 16 vCPUs (AMD EPYC).", "HSE06 band edges of a bulk crystal in our DFT code (8 atoms): 13 s on 16 vCPUs (AMD EPYC).", "r²SCAN+rVV10 relaxation of a slab in our DFT code, 3 runs (24 to 88 atoms): 119 to 1,889 s each on 16 vCPUs (Intel Xeon).", "r²SCAN+rVV10 single point of a slab in our DFT code, 3 runs (24 to 88 atoms): 72 to 729 s each on 16 vCPUs (Intel Xeon)."]}